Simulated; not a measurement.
{"property": "segregation of a dopant, solute or vacancy to a planar fault", "host": "SiC", "host_structure": "zinc-blende", "fault": "coherent twin boundary on (1 1 1)", "guest": "C on a site of Si, neutral", "series": ["Guests on sites of Si at the coherent twin boundary on (1 1 1) in zinc-blende SiC"], "definition": "A segregation energy is that of the cell with the guest at a site, less that with it at the reference, 8.5 Å from the fault's middle. A negative one means that the fault binds the guest. The twin is a rotated one, which keeps the crystal's polarity. The record is for this charge alone, which needn't be the stable one.", "method": "r²SCAN, with plane waves and PAW, in a fixed periodic cell of 336 sites, in which the faults lie 18 Å apart and the guest 10.7 Å from its images. The learned potential PET-MAD, which knows no charge, relaxed 24 starts, with the guest or its neighbours pushed off each site. r²SCAN relaxed every atom, from each ideal site, shaken and without symmetry. The plane waves faded out smoothly about a cutoff of 390 eV, with Gaussian smearing of 0.01 eV, and energies are taken to zero width. The k-mesh was 2×2×1, shifted off Γ. The DFT code's search for lower electronic states ran on each final structure, and included magnetic ones. HSE06 and PBEsol repeated the main sites as single points on r²SCAN's structures, at 390 and 390 eV. The structures were scaled by 1.000 for PBEsol, which brings the pure host to that functional's own volume. There is no spin–orbit coupling, and no vibration or temperature. Neighbours are listed out to 2.30 Å, or to 1.22 times the nearest one's distance if that is more.", "known_errors": "No segregation energy has been checked against a measurement. Wider or longer cells moved ten guests' energies by 0.003 eV (3%) on average, and at most by 0.019. A search with about three times the starts, and harder shakes, changed one of 32 cases drawn at random by over 0.01 eV: an interstitial H, by 0.08. None of those guests had a lone pair.", "segregation_energy_on_the_site_nearest_the_fault's_middle_eV": {"r2SCAN": 0.033, "HSE06": 0.029, "PBEsol": 0.031}, "agreement": "The methods agree on the sign. They span 0.004, or 13% of their mean size.", "lowest_site_near_the_fault": {"height_ang": 1.57, "segregation_energy_eV": {"r2SCAN": -0.019, "HSE06": -0.021, "PBEsol": -0.026}}, "sites": [{"height_ang": -0.95, "segregation_energy_eV": {"r2SCAN": 0.033, "HSE06": 0.029, "PBEsol": 0.031}, "r2SCAN": {"without_the_guest": {"stacking": "hexagonal", "neighbours_ang": "3 C at 1.888, 1 C at 1.893", "bader_charge_e": 2.88}, "neighbours_ang": "3 C at 1.680, 1 C at 1.694", "move_off_the_site_ang": 0.01, "bader_charge_e": 0.08, "gap_on_a_mesh_that_misses_the_band_edges_eV": 2.29}}, {"height_ang": 1.57, "segregation_energy_eV": {"r2SCAN": -0.019, "HSE06": -0.021, "PBEsol": -0.026}, "r2SCAN": {"without_the_guest": {"stacking": "cubic", "neighbours_ang": "4 C at 1.885", "bader_charge_e": 2.9}, "neighbours_ang": "2 C at 1.675, 2 C at 1.678", "move_off_the_site_ang": 0.01, "bader_charge_e": 0.09, "gap_on_a_mesh_that_misses_the_band_edges_eV": 2.28}}, {"height_ang": -3.47, "segregation_energy_eV": {"r2SCAN": 0.01}, "r2SCAN": {"without_the_guest": {"stacking": "cubic", "neighbours_ang": "4 C at 1.886", "bader_charge_e": 2.89}, "neighbours_ang": "1 C at 1.677, 3 C at 1.682", "move_off_the_site_ang": 0.0, "bader_charge_e": 0.08, "gap_on_a_mesh_that_misses_the_band_edges_eV": 2.29}}, {"height_ang": 4.09, "segregation_energy_eV": {"r2SCAN": 0.002}, "r2SCAN": {"without_the_guest": {"stacking": "cubic", "neighbours_ang": "4 C at 1.886", "bader_charge_e": 2.89}, "neighbours_ang": "1 C at 1.676, 3 C at 1.682", "move_off_the_site_ang": 0.0, "bader_charge_e": 0.08, "gap_on_a_mesh_that_misses_the_band_edges_eV": 2.29}}, {"height_ang": 6.6, "segregation_energy_eV": {"r2SCAN": 0.0}, "r2SCAN": {"without_the_guest": {"stacking": "cubic", "neighbours_ang": "4 C at 1.886", "bader_charge_e": 2.89}, "neighbours_ang": "1 C at 1.676, 3 C at 1.682", "move_off_the_site_ang": 0.0, "bader_charge_e": 0.08, "gap_on_a_mesh_that_misses_the_band_edges_eV": 2.29}}, {"height_ang": -8.5, "role": "the reference", "stands_at_eV": 0.0, "r2SCAN": {"without_the_guest": {"stacking": "cubic", "neighbours_ang": "4 C at 1.886", "bader_charge_e": 2.89}, "neighbours_ang": "1 C at 1.676, 3 C at 1.682", "move_off_the_site_ang": 0.0, "bader_charge_e": 0.08, "gap_on_a_mesh_that_misses_the_band_edges_eV": 2.29}}], "change_in_the_fault's_energy_for_each_percent_of_those_sites_mJ_per_m2": {"about": "It's an estimate for dilute guests spread at random, with no segregation. One part sums the energies on the 4 atomic planes of Si nearest the fault, and is uncertain by about 0.4, from the reference alone. The other is from the fault's own stress, as each per cent changes the lattice by −0.155%, taken as alike along all axes.", "r2SCAN": -0.4, "its_parts": {"from_the_sites": 0.5, "from_the_lattice": -0.9}}, "relaxation_volume_at_the_reference_from_the_cell's_pressure_r2SCAN_ang3": -9.6, "clean_fault_r2SCAN": {"energy_mJ_per_m2": -2.4, "expansion_along_the_normal_ang": 0.007, "volume_for_each_site_ang3": 10.34}, "perfect_crystal_r2SCAN": {"space_group": "F-43m (216)", "unstrained_cell_to_which_the_indices_refer": {"a_ang": 4.356, "b_ang": 4.356, "c_ang": 4.356, "alpha": 90.0, "beta": 90.0, "gamma": 90.0}, "bulk_modulus_at_fixed_shape_and_sites_GPa": 227, "unstrained_gap_eV": 1.72}, "structures_r2SCAN": {"about": "The atoms are those nearest the guest, in Å from it, with z along the fault's normal.", "cell_ang": [[9.241, -5.336, 0.0], [0.0, 10.671, 0.0], [0.0, 0.0, 35.227]], "at_a_height_of_-0.95_ang": ["C 0.000 0.000 0.000", "C 1.372 0.792 -0.557", "C 0.000 -1.585 -0.557", "C -1.372 0.792 -0.557", "C 0.000 0.000 1.694", "Si 1.505 0.869 -2.474", "Si 0.000 -1.738 -2.474", "Si -1.505 0.869 -2.474", "Si 1.525 0.880 2.467", "Si 0.000 -1.761 2.467", "Si -1.525 0.880 2.467", "Si 1.499 2.635 0.016", "Si 3.032 -0.019 0.016", "Si -1.533 -2.616 0.016", "Si 1.533 -2.616 0.016", "Si -3.032 -0.019 0.016", "Si -1.499 2.635 0.016"], "at_the_reference": ["C 0.000 0.000 0.000", "C 0.000 0.000 1.676", "C 1.374 0.793 -0.560", "C 0.000 -1.586 -0.560", "C -1.374 0.793 -0.560", "Si -1.524 -0.880 2.458", "Si 1.525 -0.880 2.458", "Si 0.000 1.760 2.458", "Si 1.504 0.868 -2.478", "Si 0.000 -1.737 -2.478", "Si -1.504 0.868 -2.478", "Si 1.504 2.633 0.006", "Si 3.032 -0.014 0.006", "Si -1.528 -2.619 0.006", "Si 1.528 -2.619 0.006", "Si -3.032 -0.014 0.006", "Si -1.504 2.633 0.006"]}, "run_times": ["r²SCAN relaxation of the perfect crystal, in the DFT code (2 atoms): 8 s on 8 vCPUs (AMD EPYC).", "r²SCAN relaxation of a fault, with single points of it and of the perfect crystal, in the DFT code (28 atoms): 40 s on 16 vCPUs (AMD EPYC).", "a search of a guest's sites and forms on the learned potential PET-MAD (336 atoms): 206 s on 16 vCPUs (Intel Xeon).", "r²SCAN runs of the wide cell without a guest, in the DFT code, 2 runs (336 atoms): 40 to 84 s each on 16 vCPUs (AMD EPYC, Intel Xeon).", "r²SCAN relaxation and single point of a guest at one site, in the DFT code, 6 runs (336 atoms): 208 to 430 s each on 16 vCPUs (AMD EPYC, AMD EPYC 9R45, Intel Xeon).", "HSE06 single points on r²SCAN's structures, in the DFT code (336 atoms): 2,175 s on 32 vCPUs (AMD EPYC 9755).", "PBEsol search for the perfect crystal's volume, in the DFT code (2 atoms): 3 s on 8 vCPUs (AMD EPYC).", "PBEsol single points on r²SCAN's structures, in the DFT code, 3 runs (336 atoms): 146 to 153 s each on 16 vCPUs (Intel Xeon, Intel Xeon 6975P-C)."]}